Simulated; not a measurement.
{"series": "Wet etching by HF₂⁻, with 3 further water molecules: Si–OSiH₃, with F or CH₃ on the centre", "what_changes": "the number of CH₃ groups on the centre", "about": "These values are gathered from the members' own records, and the series may have further members that aren't given here. A pair of members is compared in the methods that have both. The methods disagree on it if two put it in opposite orders, each by more than any stated margin, and it's otherwise too close to tell if one is within that margin. Signs are counted likewise. A percentage is null where the mean size is within the margin. Agreement between methods doesn't show that they're right.", "quantities": [{"quantity": "the free-energy barrier at 25 °C, in kJ/mol, as the largest rise from the separate reactants, their complex or an intermediate", "methods_and_checks": ["Each cluster is a free molecule, whose name gives the bond that breaks after a dash, or as atoms 1 and 2 of its SMILES, and one step's rate isn't a film's etch rate. The functionals' values are def2-TZVPD single points by PySCF 2.15.1, in SMD water unless another continuum is named, on B3LYP-D4's structures, which a learned potential proposed, and with B3LYP-D4's vibrations. Any CCSD(T) is Psi4 1.11's DLPNO, with MP2's correction to the basis limit and ωB97M-V's solvation. The separate reactants are the cluster alone, and the etchant with its waters, each at 1 mol/L but for water, which is pure. Every method's barrier is along the path whose top is the lowest found by ωB97M-V, though it may start from a minimum beside that path, and every method's highest free energy is on that same path, which needn't be the lowest by the other methods. These calculations missed their check against measurements. ωB97M-V's barriers are 13 kJ/mol (17%) off on average for molecules in water, and order 49 of 53 clearly different pairs rightly, but its differences are about as far off as the measured ones are large. Against films' etch rates it's 27 kJ/mol (30%) off for Si, Ge and their compounds, and 44 (54%) too low for metals' oxides. It orders only 24 of 35 clear pairs of films rightly, and wrongly makes nitride faster than silica in dilute HF, and Ge slower than Si in H₂O₂."], "members": [{"member": "SiF₃–OSiH₃", "note": "Associative.", "ωB97M-V": 26.1, "PBE0-D3(BJ)": 32.0, "r²SCAN-D4": 26.3, "LC-ωPBE-D3(BJ)": 34.6, "CCSD(T)": 36.5, "ωB97M-V in C-PCM": 29.4}, {"member": "Si(CH₃)F₂–OSiH₃", "note": "Associative. Its record lists a doubt.", "ωB97M-V": 58.9, "PBE0-D3(BJ)": 63.9, "r²SCAN-D4": 52.5, "LC-ωPBE-D3(BJ)": 70.1, "CCSD(T)": 66.0, "ωB97M-V in C-PCM": 61.7}, {"member": "Si(CH₃)₂F–OSiH₃", "note": "Associative.", "ωB97M-V": 69.0, "PBE0-D3(BJ)": 73.1, "r²SCAN-D4": 63.8, "LC-ωPBE-D3(BJ)": 76.7, "ωB97M-V in C-PCM": 70.5}, {"member": "Si(CH₃)₃–OSiH₃", "note": "Associative.", "ωB97M-V": 91.5, "PBE0-D3(BJ)": 100.3, "r²SCAN-D4": 91.6, "LC-ωPBE-D3(BJ)": 101.0, "CCSD(T)": 100.2, "ωB97M-V in C-PCM": 97.1}], "agreement": {"margin": 4.0, "all methods": {"on_each_member's_sign": {"agree": 4, "disagree": 0}, "on_each_pair's_order": {"agree": 6, "disagree": 0}}, "PBE0-D3(BJ) against ωB97M-V": {"on_each_member's_sign": {"agree": 4, "disagree": 0}, "on_each_pair's_order": {"agree": 6, "disagree": 0}, "mean_difference": 5.95, "mean_absolute_difference_as_percent_of_the_mean_size": 9.7, "mean_absolute_difference_in_changes_between_members_as_percent_of_their_mean_size": 7.3}, "r²SCAN-D4 against ωB97M-V": {"on_each_member's_sign": {"agree": 4, "disagree": 0}, "on_each_pair's_order": {"agree": 6, "disagree": 0}, "mean_difference": -2.83, "mean_absolute_difference_as_percent_of_the_mean_size": 4.8, "mean_absolute_difference_in_changes_between_members_as_percent_of_their_mean_size": 12.2}, "LC-ωPBE-D3(BJ) against ωB97M-V": {"on_each_member's_sign": {"agree": 4, "disagree": 0}, "on_each_pair's_order": {"agree": 6, "disagree": 0}, "mean_difference": 9.22, "mean_absolute_difference_as_percent_of_the_mean_size": 15.0, "mean_absolute_difference_in_changes_between_members_as_percent_of_their_mean_size": 5.6}, "ωB97M-V in C-PCM against ωB97M-V": {"on_each_member's_sign": {"agree": 4, "disagree": 0}, "on_each_pair's_order": {"agree": 6, "disagree": 0}, "mean_difference": 3.3, "mean_absolute_difference_as_percent_of_the_mean_size": 5.4, "mean_absolute_difference_in_changes_between_members_as_percent_of_their_mean_size": 6.2}, "CCSD(T) against ωB97M-V": {"on_each_member's_sign": {"agree": 3, "disagree": 0}, "on_each_pair's_order": {"agree": 3, "disagree": 0}, "mean_difference": 8.73, "mean_absolute_difference_as_percent_of_the_mean_size": 14.8, "mean_absolute_difference_in_changes_between_members_as_percent_of_their_mean_size": 5.0}}}, {"quantity": "the path's highest free energy above the separate reactants at 25 °C, in kJ/mol", "methods_and_checks": ["Each cluster is a free molecule, whose name gives the bond that breaks after a dash, or as atoms 1 and 2 of its SMILES, and one step's rate isn't a film's etch rate. The functionals' values are def2-TZVPD single points by PySCF 2.15.1, in SMD water unless another continuum is named, on B3LYP-D4's structures, which a learned potential proposed, and with B3LYP-D4's vibrations. Any CCSD(T) is Psi4 1.11's DLPNO, with MP2's correction to the basis limit and ωB97M-V's solvation. The separate reactants are the cluster alone, and the etchant with its waters, each at 1 mol/L but for water, which is pure. Every method's barrier is along the path whose top is the lowest found by ωB97M-V, though it may start from a minimum beside that path, and every method's highest free energy is on that same path, which needn't be the lowest by the other methods. These calculations missed their check against measurements. ωB97M-V's barriers are 13 kJ/mol (17%) off on average for molecules in water, and order 49 of 53 clearly different pairs rightly, but its differences are about as far off as the measured ones are large. Against films' etch rates it's 27 kJ/mol (30%) off for Si, Ge and their compounds, and 44 (54%) too low for metals' oxides. It orders only 24 of 35 clear pairs of films rightly, and wrongly makes nitride faster than silica in dilute HF, and Ge slower than Si in H₂O₂."], "members": [{"member": "SiF₃–OSiH₃", "ωB97M-V": 26.1, "PBE0-D3(BJ)": 32.0, "r²SCAN-D4": 20.4, "LC-ωPBE-D3(BJ)": 34.6, "CCSD(T)": 36.5, "ωB97M-V in C-PCM": 29.4}, {"member": "Si(CH₃)F₂–OSiH₃", "ωB97M-V": 58.9, "PBE0-D3(BJ)": 63.9, "r²SCAN-D4": 52.5, "LC-ωPBE-D3(BJ)": 70.1, "CCSD(T)": 66.0, "ωB97M-V in C-PCM": 61.7}, {"member": "Si(CH₃)₂F–OSiH₃", "ωB97M-V": 69.0, "PBE0-D3(BJ)": 73.1, "r²SCAN-D4": 63.8, "LC-ωPBE-D3(BJ)": 76.7, "ωB97M-V in C-PCM": 70.5}, {"member": "Si(CH₃)₃–OSiH₃", "ωB97M-V": 91.5, "PBE0-D3(BJ)": 100.3, "r²SCAN-D4": 91.6, "LC-ωPBE-D3(BJ)": 101.0, "CCSD(T)": 100.2, "ωB97M-V in C-PCM": 97.1}], "agreement": {"margin": 4.0, "all methods": {"on_each_member's_sign": {"agree": 4, "disagree": 0}, "on_each_pair's_order": {"agree": 6, "disagree": 0}}, "PBE0-D3(BJ) against ωB97M-V": {"on_each_member's_sign": {"agree": 4, "disagree": 0}, "on_each_pair's_order": {"agree": 6, "disagree": 0}, "mean_difference": 5.95, "mean_absolute_difference_as_percent_of_the_mean_size": 9.7, "mean_absolute_difference_in_changes_between_members_as_percent_of_their_mean_size": 7.3}, "r²SCAN-D4 against ωB97M-V": {"on_each_member's_sign": {"agree": 4, "disagree": 0}, "on_each_pair's_order": {"agree": 6, "disagree": 0}, "mean_difference": -4.3, "mean_absolute_difference_as_percent_of_the_mean_size": 7.1, "mean_absolute_difference_in_changes_between_members_as_percent_of_their_mean_size": 9.7}, "LC-ωPBE-D3(BJ) against ωB97M-V": {"on_each_member's_sign": {"agree": 4, "disagree": 0}, "on_each_pair's_order": {"agree": 6, "disagree": 0}, "mean_difference": 9.22, "mean_absolute_difference_as_percent_of_the_mean_size": 15.0, "mean_absolute_difference_in_changes_between_members_as_percent_of_their_mean_size": 5.6}, "ωB97M-V in C-PCM against ωB97M-V": {"on_each_member's_sign": {"agree": 4, "disagree": 0}, "on_each_pair's_order": {"agree": 6, "disagree": 0}, "mean_difference": 3.3, "mean_absolute_difference_as_percent_of_the_mean_size": 5.4, "mean_absolute_difference_in_changes_between_members_as_percent_of_their_mean_size": 6.2}, "CCSD(T) against ωB97M-V": {"on_each_member's_sign": {"agree": 3, "disagree": 0}, "on_each_pair's_order": {"agree": 3, "disagree": 0}, "mean_difference": 8.73, "mean_absolute_difference_as_percent_of_the_mean_size": 14.8, "mean_absolute_difference_in_changes_between_members_as_percent_of_their_mean_size": 5.0}}}]}